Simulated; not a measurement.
{"material": "C2/c CaGa₄O₇(100) on R3m MoS₂(0001)", "family": "junctions of semiconductors and insulators", "design": {"substrate": "MoS2 R3m", "film": "CaGa4O7", "fit": 1}, "method": "One abrupt interface between two stoichiometric slabs in vacuum, at 0 K, with the film strained to the substrate. Indices are on the axes of each space group's standard setting. Each crystal was relaxed beforehand in r²SCAN+rVV10 in VASP. The learned potential PET-MAD ranked its faces and endings, and with D3 chose the arrangement, and but for magnetic metals and some other magnets set the film's thinning and inner displacements and each slab's far face, which DFT holds as they are. r²SCAN+rVV10 in our DFT code (PAW, 480 eV, dipole correction) relaxed up to 6 Å on each side of the interface, and the same atoms of each slab alone, for up to three pairs of endings. The values are those of the pair with the highest work of separation less the cost of its two cuts, which is the potential's less what the bare slabs gain in DFT. Band edges are those of the unstrained bulk crystals in HSE06, plus any spin–orbit shift from r²SCAN in VASP, lined up by the atoms' potentials in each slab's middle, and followed to the interface along any field there.", "check_against_measurements": {"summary": "The valence offsets were compared with published measurements on 103 pairs, whatever face was measured, and the conduction offsets on 40, many of them derived from measured gaps. They were 0.91 and 0.93 eV off (root mean square). Half of the valence offsets were within 0.38 eV, but 19 missed by over 1 eV, and the worst by 3.9 eV. Sorted afterwards, those with a face that is said to be made neutral by a partly filled plane, or with a warning of a field, did no better than predicting no change, and those with a gap of over 6 eV were about 1.2 eV off. The work and the dipole are unchecked. About a fifth of the library was added after this comparison: most of its magnets, ordered alloys and semimetals, every crystal of over 24 atoms, and those with Pr, Nd or a noble gas.", "properties": {"valence offset": {"bar": "missed, with a mean error in a change of 0.92 eV, against a bar of 0.35 and 1.76 for predicting no change", "least_change_taken_as_resolved": "0.95 eV"}, "conduction offset": {"bar": "missed, with a mean error in a change of 0.70 eV, against a bar of 0.35 and 1.42 for predicting no change", "least_change_taken_as_resolved": "0.95 eV"}}}, "known_limit": "Our DFT code often warns that a k-mesh, which is shifted off Γ, lacks the crystal's symmetry. For 107 bulk crystals with that warning, the HSE06 gaps were within 0.1 eV of VASP's. Its effect on the slabs is untested.", "warnings": ["Nothing tests how far the two crystals would react in time, or whether this interface could be grown. Other faces, endings or oxygen contents can give very different values."], "caution": "Some of these results are doubtful; see the notes after them.", "substrate": {"formula": "MoS2", "space_group": "R3m", "lattice_lengths_A": [3.178, 3.178, 18.608], "face": "(0001)", "cells_in_the_ending": 1, "outer_planes_before_relaxing": "S, Mo at 1.6 Å", "on_the_relaxed_bare_face": "each element's outermost atom lies at a depth of 0.0 Å for S and 1.6 Å for Mo", "hse06_gap_eV": 1.41, "r2scan_rvv10_gap_without_spin_orbit_coupling_eV": 1.02, "spin_orbit_coupling_included": true, "bare_ionisation_energy_eV": 5.74, "bare_electron_affinity_eV": 4.33}, "film": {"formula": "CaGa4O7", "space_group": "C2/c", "lattice_lengths_A": [13.099, 9.117, 5.619], "face": "(100)", "cells_in_the_ending": 1, "outer_planes_before_relaxing": "O₂, Ga₂ at 0.4 Å, Ga₂O₄ at 1.0 Å, Ca₂O₂ at 2.4 Å", "on_the_relaxed_bare_face": "each element's outermost atom lies at a depth of 0.0 Å for O, 0.7 Å for Ga and 2.3 Å for Ca", "note": "The lattice lengths are the unstrained crystal's, and the bare levels the strained film's.", "hse06_gap_eV": 4.48, "r2scan_rvv10_gap_without_spin_orbit_coupling_eV": 3.27, "spin_orbit_coupling_included": true, "bare_ionisation_energy_eV": 8.47, "bare_electron_affinity_eV": 3.98}, "fit": "1 cell of CaGa₄O₇(100) on 6 of MoS₂(0001), with [001] along [10-10], in 52.5 Å² and 144 atoms; the film is strained by +4.5% and −2.1% in the plane and −1.2% along its normal", "values": {"valence_offset_eV": -1.47, "conduction_offset_eV": 1.6, "work_of_separation_J_per_m2": 0.57, "shortest_distance_across_A": 2.62, "interface_dipole_eV": 1.26, "alignment": "straddling (type I), with the lower conduction edge in MoS₂ and the higher valence edge in MoS₂"}, "standard_errors": {}, "definitions": {"valence_offset_eV": "The film's valence edge less the substrate's.", "conduction_offset_eV": "The film's conduction edge less the substrate's.", "work_of_separation_J_per_m2": "The energy to part the interface into two relaxed slabs, with the film still strained.", "shortest_distance_across_A": "The shortest distance between an atom of the substrate and one of the film.", "interface_dipole_eV": "How far joining raises the film's levels against the substrate's, from where a common vacuum level puts them."}, "search": ["the learned potential PET-MAD, with D3's dispersion, relaxed 48 placings of 3 pairs of endings, and has a work of separation of 0.65 J/m² for this one", "MoS₂ ends, before relaxing and in one cell of its face, in S, Mo at 1.6 Å", "CaGa₄O₇ ends, before relaxing and in one cell of its face, in O₂, Ga₂ at 0.4 Å, Ga₂O₄ at 1.0 Å, Ca₂O₂ at 2.4 Å"], "other_endings": ["in the same DFT with CaGa₄O₇ ending in CaO, Ga₂O₄ at 1.5 Å, Ga₂ at 2.0 Å, O₂ at 2.4 Å (the cut goes through a plane of Ca₂O₂, and leaves it partly filled, with CaO), which ranks 0.05 J/m² behind: valence offset −1.44 eV, conduction offset +1.64 eV, dipole +0.32 eV and work of separation 0.35 J/m², with a bare ionisation energy of 7.50 eV for CaGa₄O₇ and O–S nearest across (its joined cell's furthest atom, of O, moved 0.91 Å)", "in the same DFT with CaGa₄O₇ ending in Ca₂O₂, Ga₂O₄ at 1.5 Å, Ga₂ at 2.0 Å, O₂ at 2.4 Å, which ranks 0.14 J/m² behind: valence offset −1.37 eV, conduction offset +1.70 eV, dipole −0.39 eV and work of separation 0.43 J/m², with a bare ionisation energy of 6.72 eV for CaGa₄O₇ and O–S nearest across (its joined cell's furthest atom, of Ca, moved 1.02 Å; less sure, for a field in a slab)"], "bonding": "shortest distance across 2.62 Å (Ga–S, the film's atom first); contacts within 1.17 times their covalent radii and 0.7 Å of both atoms' shortest: Ga–S 3.8 per nm² at 2.62 Å", "structure": {"cell_A": [[0.0, 5.504, 0.0], [-9.533, 0.0, 0.0], [0.0, 0.0, 56.0]], "symbols": "S Mo S S Mo S S Mo S S Mo S S Mo S S Mo S S Mo S S Mo S S Mo S S Mo S S Mo S S Mo S S Mo S S Mo S S Mo S S Mo S S Mo S S Mo S S Mo S S Mo S S Mo S S Mo S S Mo S S Mo S O O Ga Ga Ga Ga O O O O Ca Ca O O O O O O Ga Ga Ga Ga O O O O Ga Ga Ga Ga O O O O Ca Ca O O O O O O Ga Ga Ga Ga O O O O Ga Ga Ga Ga O O O O Ca Ca O O O O O O Ga Ga Ga Ga O O", "substrate_atoms": 72, "positions_from_the_learned_potential_A": [[-4.77, 0.93, 7.54], [-4.77, 2.76, 9.09], [-4.77, 0.93, 10.65], [-6.36, 0.0, 13.68], [-6.36, 1.83, 15.24], [-6.36, 0.0, 16.79], [-6.36, 1.83, 19.88], [-4.77, 0.92, 21.44], [-6.36, 1.83, 22.99], [-4.75, 0.9, 25.98], [-4.76, 2.74, 27.53], [-4.78, 0.92, 29.06], [-6.36, 3.68, 7.54], [-6.36, 0.01, 9.09], [-6.36, 3.68, 10.65], [-7.94, 2.75, 13.68], [-7.94, 4.59, 15.24], [-7.94, 2.75, 16.79], [-7.94, 4.59, 19.88], [-6.36, 3.67, 21.44], [-7.94, 4.59, 22.99], [-6.37, 3.65, 25.98], [-6.37, 5.5, 27.53], [-6.34, 3.67, 29.06], [-1.59, 0.93, 7.54], [-1.59, 2.76, 9.09], [-1.59, 0.93, 10.65], [-3.18, 0.0, 13.68], [-3.18, 1.83, 15.24], [-3.18, 0.0, 16.79], [-3.18, 1.83, 19.88], [-1.59, 0.92, 21.44], [-3.18, 1.83, 22.99], [-1.57, 0.91, 26.04], [-1.6, 2.75, 27.6], [-1.61, 0.9, 29.13], [-3.18, 3.68, 7.54], [-3.18, 0.01, 9.09], [-3.18, 3.68, 10.65], [-4.77, 2.75, 13.68], [-4.77, 4.59, 15.24], [-4.77, 2.75, 16.79], [-4.77, 4.59, 19.88], [-3.18, 3.67, 21.44], [-4.77, 4.59, 22.99], [-3.15, 3.65, 26.0], [-3.18, 5.47, 27.56], [-3.21, 3.65, 29.12], [-7.95, 0.93, 7.54], [-7.95, 2.76, 9.09], [-7.95, 0.93, 10.65], [-0.0, 0.0, 13.68], [-0.0, 1.83, 15.24], [-9.53, 0.0, 16.79], [-0.0, 1.83, 19.88], [-7.94, 0.92, 21.44], [-9.53, 1.83, 22.99], [-7.97, 0.9, 26.0], [-7.94, 2.72, 27.56], [-7.91, 0.9, 29.12], [-0.0, 3.68, 7.54], [-0.0, 0.01, 9.09], [-0.0, 3.68, 10.65], [-1.59, 2.75, 13.68], [-1.59, 4.59, 15.24], [-1.59, 2.75, 16.79], [-1.59, 4.59, 19.88], [-0.0, 3.67, 21.44], [-1.59, 4.59, 22.99], [-0.01, 3.67, 26.04], [-9.52, 5.5, 27.6], [-9.51, 3.65, 29.13], [-4.83, 3.99, 48.43], [-6.24, 1.22, 48.46], [-1.68, 2.58, 47.67], [-9.4, 5.34, 47.67], [-5.02, 2.35, 47.76], [-6.06, 5.1, 47.75], [-1.4, 4.36, 47.61], [-0.15, 1.61, 47.6], [-3.22, 1.74, 47.52], [-7.87, 4.5, 47.51], [-8.09, 2.7, 46.1], [-3.02, 5.44, 46.14], [-5.83, 2.38, 46.01], [-5.28, 5.14, 46.0], [-7.97, 0.88, 44.74], [-3.14, 3.63, 44.76], [-0.18, 3.9, 44.81], [-1.4, 1.14, 44.82], [-6.18, 0.49, 44.66], [-4.93, 3.24, 44.67], [-9.53, 0.12, 44.16], [-1.59, 2.86, 44.17], [-6.13, 4.3, 43.71], [-4.99, 1.56, 43.7], [-0.24, 0.08, 42.29], [-1.37, 2.82, 42.3], [-6.39, 4.21, 41.85], [-4.75, 1.47, 41.84], [-0.17, 3.93, 41.39], [-1.44, 1.19, 41.38], [-6.17, 0.43, 41.27], [-4.96, 3.19, 41.26], [-7.96, 3.43, 41.3], [-3.18, 0.68, 41.28], [-3.55, 4.39, 39.87], [-7.58, 1.64, 39.88], [-1.12, 4.38, 39.87], [-0.48, 1.66, 39.88], [-3.17, 2.61, 38.44], [-7.95, 5.36, 38.46], [-4.97, 0.11, 38.49], [-6.17, 2.84, 38.49], [-1.43, 2.1, 38.36], [-0.16, 4.84, 38.37], [-4.74, 1.83, 37.9], [-6.38, 4.57, 37.91], [-1.36, 0.44, 37.46], [-0.23, 3.21, 37.45], [-4.98, 1.66, 36.08], [-6.15, 4.41, 36.08], [-1.61, 0.42, 35.58], [-9.52, 3.17, 35.57], [-4.95, 5.47, 35.14], [-6.18, 2.72, 35.14], [-1.41, 2.14, 34.96], [-0.19, 4.89, 34.95], [-3.15, 5.11, 35.02], [-7.98, 2.37, 35.01], [-8.22, 0.62, 33.57], [-2.91, 3.36, 33.58], [-5.89, 0.8, 33.79], [-5.24, 3.55, 33.79], [-7.89, 4.3, 32.19], [-3.24, 1.55, 32.2], [-0.2, 1.76, 32.05], [-1.4, 4.5, 32.04], [-6.12, 3.66, 32.12], [-5.02, 0.91, 32.12], [-9.42, 3.51, 31.73], [-1.71, 0.76, 31.73], [-6.26, 2.01, 31.39], [-4.87, 4.77, 31.38]], "relaxed_positions_A": [[-4.77, 0.93, 7.54], [-4.77, 2.76, 9.09], [-4.77, 0.93, 10.65], [-6.36, 0.0, 13.68], [-6.36, 1.83, 15.24], [-6.36, 0.0, 16.79], [-6.36, 1.83, 19.88], [-4.77, 0.92, 21.44], [-6.36, 1.83, 22.99], [-4.76, 0.91, 26.04], [-4.77, 2.75, 27.59], [-4.78, 0.92, 29.13], [-6.36, 3.68, 7.54], [-6.36, 0.01, 9.09], [-6.36, 3.68, 10.65], [-7.94, 2.75, 13.68], [-7.94, 4.59, 15.24], [-7.94, 2.75, 16.79], [-7.94, 4.59, 19.88], [-6.36, 3.67, 21.44], [-7.94, 4.59, 22.99], [-6.37, 3.66, 26.04], [-6.36, 5.5, 27.59], [-6.35, 3.68, 29.13], [-1.59, 0.93, 7.54], [-1.59, 2.76, 9.09], [-1.59, 0.93, 10.65], [-3.18, 0.0, 13.68], [-3.18, 1.83, 15.24], [-3.18, 0.0, 16.79], [-3.18, 1.83, 19.88], [-1.59, 0.92, 21.44], [-3.18, 1.83, 22.99], [-1.58, 0.92, 26.1], [-1.61, 2.75, 27.65], [-1.62, 0.89, 29.19], [-3.18, 3.68, 7.54], [-3.18, 0.01, 9.09], [-3.18, 3.68, 10.65], [-4.77, 2.75, 13.68], [-4.77, 4.59, 15.24], [-4.77, 2.75, 16.79], [-4.77, 4.59, 19.88], [-3.18, 3.67, 21.44], [-4.77, 4.59, 22.99], [-3.16, 3.66, 26.06], [-3.19, 5.48, 27.62], [-3.22, 3.66, 29.19], [-7.95, 0.93, 7.54], [-7.95, 2.76, 9.09], [-7.95, 0.93, 10.65], [0.0, 0.0, 13.68], [0.0, 1.83, 15.24], [-9.53, 0.0, 16.79], [0.0, 1.83, 19.88], [-7.94, 0.92, 21.44], [-9.53, 1.83, 22.99], [-7.97, 0.91, 26.06], [-7.93, 2.73, 27.62], [-7.91, 0.91, 29.19], [-0.0, 3.68, 7.54], [-0.0, 0.01, 9.09], [-0.0, 3.68, 10.65], [-1.59, 2.75, 13.68], [-1.59, 4.59, 15.24], [-1.59, 2.75, 16.79], [-1.59, 4.59, 19.88], [0.0, 3.67, 21.44], [-1.59, 4.59, 22.99], [-0.01, 3.67, 26.1], [-9.52, 5.5, 27.65], [-9.51, 3.65, 29.19], [-4.83, 4.02, 48.46], [-6.23, 1.26, 48.49], [-1.68, 2.61, 47.7], [-9.4, 5.37, 47.7], [-5.02, 2.38, 47.78], [-6.06, 5.13, 47.78], [-1.4, 4.39, 47.64], [-0.15, 1.64, 47.62], [-3.21, 1.78, 47.55], [-7.87, 4.53, 47.54], [-8.09, 2.73, 46.13], [-3.01, 5.47, 46.16], [-5.83, 2.41, 46.04], [-5.27, 5.17, 46.03], [-7.97, 0.91, 44.76], [-3.14, 3.66, 44.78], [-0.18, 3.93, 44.83], [-1.4, 1.18, 44.84], [-6.18, 0.52, 44.68], [-4.93, 3.27, 44.69], [-9.53, 0.15, 44.19], [-1.59, 2.89, 44.2], [-6.13, 4.33, 43.73], [-4.99, 1.59, 43.72], [-0.24, 0.11, 42.32], [-1.37, 2.85, 42.33], [-6.39, 4.24, 41.87], [-4.75, 1.5, 41.86], [-0.17, 3.96, 41.41], [-1.44, 1.22, 41.4], [-6.17, 0.46, 41.29], [-4.96, 3.22, 41.29], [-7.96, 3.46, 41.32], [-3.18, 0.71, 41.31], [-3.55, 4.42, 39.89], [-7.57, 1.67, 39.9], [-1.12, 4.41, 39.9], [-0.48, 1.69, 39.9], [-3.17, 2.64, 38.47], [-7.95, 5.39, 38.49], [-4.96, 0.14, 38.51], [-6.17, 2.87, 38.51], [-1.43, 2.13, 38.38], [-0.15, 4.87, 38.39], [-4.74, 1.86, 37.92], [-6.38, 4.6, 37.94], [-1.36, 0.48, 37.48], [-0.22, 3.24, 37.47], [-4.97, 1.7, 36.1], [-6.16, 4.45, 36.1], [-1.6, 0.42, 35.61], [-9.52, 3.18, 35.6], [-4.94, 5.51, 35.18], [-6.19, 2.76, 35.18], [-1.39, 2.14, 34.96], [-0.2, 4.89, 34.95], [-3.15, 5.13, 35.05], [-7.97, 2.38, 35.04], [-8.21, 0.61, 33.63], [-2.92, 3.36, 33.64], [-5.89, 0.77, 33.8], [-5.24, 3.52, 33.8], [-7.89, 4.29, 32.24], [-3.24, 1.54, 32.24], [-0.18, 1.72, 32.07], [-1.41, 4.48, 32.07], [-6.11, 3.66, 32.15], [-5.02, 0.91, 32.15], [-9.42, 3.49, 31.81], [-1.71, 0.74, 31.81], [-6.25, 2.02, 31.39], [-4.88, 4.77, 31.39]], "largest_force_eV_per_A": 0.07}, "notes_on_the_results": {"warnings": ["The slab of CaGa₄O₇ carries a field, by which its levels are put 0.27 eV lower at the interface than in its middle. The values are less sure for that."]}, "run_times": ["structure search with the learned potential PET-MAD and D3 (144 atoms): 690 s on 16 vCPUs (AMD EPYC).", "r²SCAN+rVV10 potentials and edges of a bulk crystal in our DFT code, 2 runs (3 to 24 atoms): 9 to 10 s each on 16 vCPUs (AMD EPYC).", "HSE06 band edges of a bulk crystal in our DFT code (3 atoms): 17 s on 16 vCPUs (AMD EPYC).", "HSE06 band edges of a bulk crystal in our DFT code (24 atoms): 11 s on 60 vCPUs (AMD EPYC).", "r²SCAN+rVV10 relaxation of a slab in our DFT code, 7 runs (72 to 144 atoms): 37 to 1,015 s each on 16 vCPUs (AMD EPYC, Intel Xeon).", "r²SCAN+rVV10 single point of a slab in our DFT code, 7 runs (72 to 144 atoms): 22 to 236 s each on 16 vCPUs (AMD EPYC, Intel Xeon)."]}